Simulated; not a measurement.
{"series": "Adsorption of the hydrides of group 16 on hydroxylated monoclinic ZrO₂(-111), with 4.5 bridging OH per nm², beyond DFT", "what_changes": "the element", "about": "These values are gathered from the members' own records, and the series may have further members that aren't given here. A pair of members is compared in the methods that have both. The methods disagree on it if two put it in opposite orders, each by more than any stated margin, and it's otherwise too close to tell if one is within that margin. Signs are counted likewise. A percentage is null where the mean size is within the margin. Agreement between methods doesn't show that they're right.", "quantities": [{"quantity": "adsorption energy, in eV", "methods_and_checks": ["Plane-wave PAW DFT, with one adsorbate in a periodic slab's cell. A learned potential proposed the poses, r²SCAN+rVV10 relaxed the best, and the other functionals took its lowest structure, which they relaxed again on metals and left as it was elsewhere, so another form may be lower in them. Each value is for the lowest structure found in which the adsorbate stays whole, counted from the clean slab and the free adsorbate, and is negative for binding. A member that reacted in every start, or in effect in its lowest structure, is missing. Reactions weren't searched for and no barrier was calculated, so a member with no remark on a lower product may be only metastable too. Members can also differ in their cell, as each one's coverage shows, and unlike surfaces in their slab's thickness and in how fully they're ended. The methods beyond DFT are single points on r²SCAN+rVV10's structures. The RPA takes the whole slab and PBEsol's orbitals, and rSE adds renormalised single excitations. A CCSD(T)-corrected value is RPA+rSE's on the slab, or failing that r²SCAN+rVV10's, plus CCSD(T)'s difference from it on a capped cluster."], "members": [{"member": "H2O", "note": "0.8 per nm²; O bonded to the surface's Zr at 2.26 Å, hydrogen-bonded, with 1 Zr–O bond of the slab opened; in r²SCAN+rVV10 its class is unchecked against measurements; in RPA+rSE its class is unchecked against measurements", "RPA+rSE": -1.07, "RPA": -1.03, "r²SCAN+rVV10": -1.23, "rev-vdW-DF2": -1.09, "RPBE-D3": -1.0, "HSE06-D3": -1.21, "ωB97M-V": -1.15}, {"member": "H2S", "note": "0.8 per nm²; S bonded to the surface's Zr at 2.92 Å, hydrogen-bonded; the search also met a lower product of a reaction, at -1.19 eV in r²SCAN+rVV10; in r²SCAN+rVV10 its class is unchecked against measurements; in RPA+rSE its class is unchecked against measurements", "RPA+rSE": -0.72, "RPA": -0.59, "r²SCAN+rVV10": -0.72, "rev-vdW-DF2": -0.63, "RPBE-D3": -0.61, "HSE06-D3": -0.79, "ωB97M-V": -0.71}], "agreement": {"margin": 0.05, "all methods": {"on_each_member's_sign": {"agree": 2, "disagree": 0}, "on_each_pair's_order": {"agree": 1, "disagree": 0}}, "RPA against RPA+rSE": {"on_each_member's_sign": {"agree": 2, "disagree": 0}, "on_each_pair's_order": {"agree": 1, "disagree": 0}, "mean_difference": 0.085, "mean_absolute_difference_as_percent_of_the_mean_size": 9.5, "mean_absolute_difference_in_changes_between_members_as_percent_of_their_mean_size": 25.7}, "r²SCAN+rVV10 against RPA+rSE": {"on_each_member's_sign": {"agree": 2, "disagree": 0}, "on_each_pair's_order": {"agree": 1, "disagree": 0}, "mean_difference": -0.08, "mean_absolute_difference_as_percent_of_the_mean_size": 8.9, "mean_absolute_difference_in_changes_between_members_as_percent_of_their_mean_size": 45.7}, "rev-vdW-DF2 against RPA+rSE": {"on_each_member's_sign": {"agree": 2, "disagree": 0}, "on_each_pair's_order": {"agree": 1, "disagree": 0}, "mean_difference": 0.035, "mean_absolute_difference_as_percent_of_the_mean_size": 6.1, "mean_absolute_difference_in_changes_between_members_as_percent_of_their_mean_size": 31.4}, "RPBE-D3 against RPA+rSE": {"on_each_member's_sign": {"agree": 2, "disagree": 0}, "on_each_pair's_order": {"agree": 1, "disagree": 0}, "mean_difference": 0.09, "mean_absolute_difference_as_percent_of_the_mean_size": 10.1, "mean_absolute_difference_in_changes_between_members_as_percent_of_their_mean_size": 11.4}, "HSE06-D3 against RPA+rSE": {"on_each_member's_sign": {"agree": 2, "disagree": 0}, "on_each_pair's_order": {"agree": 1, "disagree": 0}, "mean_difference": -0.105, "mean_absolute_difference_as_percent_of_the_mean_size": 11.7, "mean_absolute_difference_in_changes_between_members_as_percent_of_their_mean_size": 20.0}, "ωB97M-V against RPA+rSE": {"on_each_member's_sign": {"agree": 2, "disagree": 0}, "on_each_pair's_order": {"agree": 1, "disagree": 0}, "mean_difference": -0.035, "mean_absolute_difference_as_percent_of_the_mean_size": 5.0, "mean_absolute_difference_in_changes_between_members_as_percent_of_their_mean_size": 25.7}}}]}